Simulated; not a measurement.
{"reaction": "MoH2Cp2 + Si(OCH3)(OSiH3)3 → MoH2(CH3O)Cp + Si(OSiH3)3(cyclo[CHCHCHCHCH])", "site": "Si(OCH3)(OSiH3)3 stands for a methoxy group. The surface is silica.", "what": "Exchange. It breaks Mo–C and Si–O, and makes Mo–O and Si–C.", "abbreviations": {"Cp": "cyclopentadienyl, C5H5"}, "about": "In area-selective deposition, unwanted growth often starts at a few sites or flaws of the surface that should stay bare. This is one first reaction at such a site, of a precursor, a fragment of one, an inhibitor, a co-reactant or a by-product. The second reactant is a small molecule that stands for one site of a surface, and its other groups only cap the bonds that would go on into the solid. It's free in the gas, so it lacks the solid's stiffness, crowding and neighbouring sites, and a cap that bends round and binds can set a value or a trend. Each molecule is taken as a monomer, though some dimerise, as many of Al's do. The entropies and rates are those of two free molecules, so they don't give a chance of sticking to a surface. The reaction was listed by rule, so the same pair may react faster in another way, and its molecules may never have been made. A complex may be held by a cap, and needn't be the lowest. Formulas show which atoms were joined at the start, and no multiple bonds.", "method": {"program": "PySCF 2.15.1, in Gaussian basis sets with density fitting. Elements beyond Kr have scalar-relativistic core potentials, and lighter ones no relativity.", "search": "The learned potential OrbMol-v2 searched each molecule's shapes, conformers and spins. It sought the path from random guesses with the bonds half made, and by drawing the free molecules together, and followed each saddle down on both sides. Isomers of one complex are taken to interconvert freely.", "structures": "The lowest few forms of each molecule and the lowest path's saddles were relaxed in ωB97X-D3(BJ), in def2-TZVP with def2-SVP on C and H. So were that path's intermediates, and the reactants' complex and the deepest one where the potential binds them by over 34 kJ/mol, in one whole spin. That functional also gave the harmonic vibrations (by finite differences), the dipoles, the Mayer bond orders and the Hirshfeld charges, whose free atoms are spherical, spin-restricted Hartree–Fock ones.", "energies": "Single points on those structures in def2-TZVPD, with no counterpoise correction. ωB97M-V is the main method, and each molecule has the spin that is lowest in it. Open shells are unrestricted, and so is a singlet saddle, pair's complex or molecule with a partly filled d shell, where ωB97X-D3(BJ) finds that lower. Those states were tested for stability only in that functional, from which the others start. The d⁰ molecules of Cr, Ru and Os were tested too, unless a doubt says otherwise, but are taken as open shells only where all four functionals prefer that by 8 kJ/mol or more, since exact exchange favours it. Other singlet molecules are restricted and untested. r²SCAN has no exact exchange, and usually puts barriers too low. Spin–orbit coupling is left out, but for the levels of free O, OH and halogen atoms, which are from separate first-order PBE0 runs in our DFT code.", "thermal_terms": "Ideal gases at 1 bar, of rigid rotors with unscaled harmonic vibrations, each in one conformer. The entropy of modes under about 100 cm⁻¹ is damped by Grimme's formula. All the methods share these terms.", "rates": "Transition-state theory from the free reactants over each saddle, with Eckart's tunnelling. That is in series with their meeting, as hard spheres 5 Å across, and with the products' parting, by detailed balance with such a meeting (or for a single product, with its falling apart at kT/h). They're forward rates, in the limit of high pressure, with any complex in a steady state. An error of 10 kJ/mol changes one eightfold at 300 °C. The shared entropies' error can be tenfold too, and isn't in the spread."}, "known_errors": ["Against measurements on small molecules, ωB97M-V missed three of our five marks. Its reaction enthalpies are off by 7 kJ/mol on average (8%) in 27 cases with no transition metal, which passed, and by 20 (24%) in 14 with one, which missed. Its 16 rates of abstraction are off threefold on average, which passed. Its 12 other rates are off twentyfold, and their changes between like cases by 106%, which missed. The worst are its only two of transition metals: Ti(NMe2)4 with NH3 is ten million times too slow, for no known reason, and Fe(CO)4 with H2, which changes spin, 20,000 times too fast. Its 20 activation energies are off by 7 kJ/mol (42%), which missed. In that order CCSD(T), which lacks that Ti case, is off by 6%, 16%, elevenfold, eightfold and 21%. Four more cases have no calculated rate. Nearly all the rates are of silanes and germanes, and none is of Mo, W, Ru, Rh or Ir, nor of an exchange between centres, a silylation, an addition to an oxo or a transfer of O.", "In 47 random cases with a rate, most of them small, a separate search from other random starts gave one over ten times higher in 1 (2%), by 300,000 times, and over ten times lower in 2.", "DFT refines only the potential's lowest saddle for a stage, unless that fails. ", "No site's model was checked against a measurement on a surface. So a small difference between two sites may be chance."], "molecules": {"MoH2Cp2": {"spin": "singlet", "reacting_bonds": ["Mo–C 2.22 Å, order 0.54; summed over that group's 5 donor atoms, 2.41"], "charges_e": ["Mo +0.35"], "dipole_D": 1.38, "symmetry_number": 2}, "Si(OCH3)(OSiH3)3": {"spin": "singlet", "reacting_bonds": ["Si–O 1.62 Å, order 1.24"], "charges_e": ["Si +0.60"], "dipole_D": 1.13, "symmetry_number": 1}, "MoH2(CH3O)Cp": {"spin": "singlet", "reacting_bonds": ["Mo–O 1.83 Å, order 0.94"], "charges_e": ["Mo +0.45"], "dipole_D": 1.55, "symmetry_number": 1}, "Si(OSiH3)3(cyclo[CHCHCHCHCH])": {"spin": "singlet", "reacting_bonds": ["Si–C 1.87 Å, order 0.98"], "charges_e": ["Si +0.56"], "dipole_D": 0.71, "symmetry_number": 1}}, "reaction_enthalpy_at_298_K_kJ_mol": {"ωB97M-V": 229.0, "PW6B95-D3(BJ)": 232.6, "PBE0-D3(BJ)": 226.1, "r²SCAN-D4": 216.2, "range": "16.4 kJ/mol, 7% of their mean size", "signs": "agree"}, "of_which_zero_point_kJ_mol": -6.6, "reaction_entropy_at_298_K_J_mol_K": 12.1, "ωB97M-V_reaction_free_energy_at_1_bar_kJ_mol": {"100 °C": 224.4, "200 °C": 222.9, "300 °C": 221.3, "400 °C": 219.6}, "paths": [{"whole_spin": "singlet", "tries": 348, "path": "The lowest found. A lower one may exist.", "stages": [{"imaginary_mode_cm-1": "232i", "enthalpy_over_the_free_reactants_at_298_K_kJ_mol": {"ωB97M-V": 201.2, "PW6B95-D3(BJ)": 194.7, "PBE0-D3(BJ)": 196.8, "r²SCAN-D4": 188.7, "range": "12.5 kJ/mol, 6% of their mean size", "signs": "agree"}, "of_which_zero_point_kJ_mol": 6.1, "entropy_at_298_K_J_mol_K": -251.9, "parting": ["Mo–C 2.16 Å, order 0.62; summed over that group's 5 donor atoms, 2.02", "Si–O 1.70 Å, order 0.86"], "forming": ["Mo–O 2.24 Å, order 0.21", "Si–C 2.23 Å, order 0.48"], "charge_on_the_first_reactants_atoms_e": 0.16, "structure_Å": "Mo 0.00 0.00 0.00; C -1.15 -2.03 0.41; H -1.69 -2.08 1.35; C -0.19 -2.99 -0.01; H 0.21 -3.80 0.62; C 0.23 -2.71 -1.31; H 0.54 -3.49 -2.02; C -0.54 -1.51 -1.71; H -0.56 -1.15 -2.74; C -1.57 -1.27 -0.76; H -2.55 -0.80 -0.91; C 1.44 1.68 -0.64; H 2.52 1.52 -0.62; C 0.65 2.18 0.43; H 1.03 2.51 1.40; C -0.72 2.17 0.02; H -1.56 2.54 0.60; C -0.78 1.65 -1.31; H -1.68 1.55 -1.91; C 0.56 1.34 -1.71; H 0.87 0.94 -2.67; H -1.31 0.33 0.94; H 0.38 0.08 1.65; C 2.57 -1.28 1.36; H 1.88 -1.68 2.10; H 3.45 -1.93 1.28; H 2.89 -0.27 1.67; O 1.90 -1.18 0.10; Si 2.40 -2.20 -1.17; O 4.05 -1.77 -1.10; Si 5.19 -0.71 -0.63; H 4.60 0.61 -0.28; H 6.18 -0.51 -1.72; H 5.90 -1.22 0.57; O 2.17 -1.66 -2.71; Si 3.26 -0.89 -3.68; H 4.41 -1.75 -4.04; H 3.75 0.36 -3.03; H 2.53 -0.51 -4.91; O 2.66 -3.79 -0.83; Si 4.10 -4.56 -0.65; H 4.85 -4.03 0.52; H 4.95 -4.45 -1.87; H 3.79 -5.99 -0.40"}], "lowest_complexes_found": [{"what": "the reactants' complex", "enthalpy_over_the_free_reactants_at_298_K_kJ_mol": {"ωB97M-V": -32.5, "PW6B95-D3(BJ)": -39.1, "PBE0-D3(BJ)": -30.7, "r²SCAN-D4": -26.0, "range": "13.1 kJ/mol, 41% of their mean size", "signs": "agree"}, "entropy_at_298_K_J_mol_K": -191.6, "parting": ["Mo–C 2.23 Å, order 0.55; summed over that group's 5 donor atoms, 2.48", "Si–O 1.63 Å, order 1.20"], "forming": ["Mo–O 4.24 Å, order 0.00", "Si–C 4.20 Å, order 0.00"], "charge_on_the_first_reactants_atoms_e": 0.06}]}], "rates": {"°C": [100, 200, 300, 400], "log10_rate_constant_cm3_per_molecule_and_s": {"ωB97M-V": [-47.6, -41.3, -37.1, -34.1], "PW6B95-D3(BJ)": [-46.7, -40.6, -36.5, -33.6], "PBE0-D3(BJ)": [-47.0, -40.8, -36.7, -33.8], "r²SCAN-D4": [-45.8, -39.9, -36.0, -33.2], "range": [1.8, 1.4, 1.1, 0.9]}, "ωB97M-V_log10_chance_per_collision": [-37.9, -31.7, -27.5, -24.6], "ωB97M-V_limited_at_300_°C_by": "a saddle", "ωB97M-V_tunnelling_factor_at_the_highest_saddle": [1.0, 1.0, 1.0, 1.0]}, "run_times": ["search over shapes, conformers and spins, with the learned potential OrbMol-v2, 3 runs (18 to 23 atoms): 102 to 133 s each on 4 vCPUs (AMD EPYC, Intel Xeon).", "ωB97X-D3(BJ) relaxations and vibrations, and single points in four functionals, in PySCF, 2 runs (18 to 23 atoms): 1,188 to 2,501 s each on 8 vCPUs (AMD EPYC).", "ωB97X-D3(BJ) relaxations and vibrations, and single points in four functionals, in PySCF, 2 runs (21 to 26 atoms): 1,387 to 2,479 s each on 16 vCPUs (AMD EPYC).", "search over shapes, conformers and spins, with the learned potential OrbMol-v2 (26 atoms): 172 s on 16 vCPUs (AMD EPYC).", "search for a reaction's path, with the learned potential OrbMol-v2 (44 atoms): 4,829 s on 16 vCPUs (AMD EPYC).", "ωB97X-D3(BJ) saddle search and vibrations, and single points in four functionals, in PySCF (44 atoms): 17,811 s on 32 vCPUs (AMD EPYC).", "ωB97X-D3(BJ) relaxation of a complex, its vibrations, and single points in four functionals, in PySCF (44 atoms): 21,675 s on 32 vCPUs (Intel Xeon).", "search for a reaction's path, with the learned potential OrbMol-v2 (44 atoms): 4,922 s on 32 vCPUs (AMD EPYC)."]}